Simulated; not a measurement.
{"series": "The inversion domain boundary of the type IDB* on (1 0 -1 0) in wurtzite ZnO, by free carriers", "what_changes": "the free carriers", "about": "These values are gathered from the members' own records, and the series may have further members that aren't given here. A pair of members is compared in the methods that have both. The methods disagree on it if two put it in opposite orders, each by more than any stated margin, and it's otherwise too close to tell if one is within that margin. Signs are counted likewise. A percentage is null where the mean size is within the margin. Agreement between methods doesn't show that they're right.", "quantities": [{"quantity": "the fault's energy, in mJ/m²", "methods_and_checks": [{"for": ["10×10²⁰ free electrons per cm³", "2×10²⁰ free electrons per cm³", "2×10²⁰ free holes per cm³", "10×10²⁰ free holes per cm³"], "about": "r²SCAN relaxed a member in the DFT code, with plane waves and PAW, and any other functional is a single point on that structure, scaled to its own volume but for HSE06 and TASK. The carriers have a uniform background of opposite charge in place of dopants, in the neutral crystal's lattice. The smearing weakens their binding, and a deep level can draw only on the carriers of this short cell. Boundaries of this sort haven't been checked against measurements. The effect of strain or of carriers hasn't been checked against measurements."}, {"for": ["none"], "about": "r²SCAN relaxed a member in the DFT code, with plane waves and PAW, and any other functional is a single point on that structure, scaled to its own volume but for HSE06 and TASK. Boundaries of this sort haven't been checked against measurements."}], "members": [{"member": "10×10²⁰ free electrons per cm³", "note": "In HSE06 the DFT code warned of excitonic_instability. That is a numerical caution on a cell with little or no gap, and not a finding. LDA gave no result, as its run crashed, or ran out of time or memory.", "r2SCAN": 173.0, "HSE06": 156.0, "PBEsol": 168.0}, {"member": "2×10²⁰ free electrons per cm³", "note": "In HSE06 the DFT code warned of excitonic_instability. That is a numerical caution on a cell with little or no gap, and not a finding. LDA gave no result, as its run crashed, or ran out of time or memory.", "r2SCAN": 169.0, "HSE06": 151.0, "PBEsol": 164.0}, {"member": "none", "r2SCAN": 167.0, "HSE06": 151.0, "PBEsol": 163.0, "LDA": 189.0}, {"member": "2×10²⁰ free holes per cm³", "note": "In HSE06 the DFT code warned of excitonic_instability. That is a numerical caution on a cell with little or no gap, and not a finding. LDA gave no result, as its run crashed, or ran out of time or memory.", "r2SCAN": 166.0, "HSE06": 149.0, "PBEsol": 162.0}, {"member": "10×10²⁰ free holes per cm³", "note": "In HSE06 the DFT code warned of excitonic_instability. That is a numerical caution on a cell with little or no gap, and not a finding. PBEsol gave no result, as its run crashed, or ran out of time or memory. LDA gave no result, as its run crashed, or ran out of time or memory.", "r2SCAN": 163.0, "HSE06": 146.0}], "agreement": {"margin": 2.0, "all methods": {"on_each_member's_sign": {"agree": 5, "disagree": 0}, "on_each_pair's_order": {"agree": 7, "disagree": 0, "too_close_to_tell": 3}}, "HSE06 against r2SCAN": {"on_each_member's_sign": {"agree": 5, "disagree": 0}, "on_each_pair's_order": {"agree": 7, "disagree": 0, "too_close_to_tell": 3}, "mean_difference": -17.0, "mean_absolute_difference_as_percent_of_the_mean_size": 10.1, "mean_absolute_difference_in_changes_between_members_as_percent_of_their_mean_size": 17.4}, "PBEsol against r2SCAN": {"on_each_member's_sign": {"agree": 4, "disagree": 0}, "on_each_pair's_order": {"agree": 3, "disagree": 0, "too_close_to_tell": 3}, "mean_difference": -4.5, "mean_absolute_difference_as_percent_of_the_mean_size": 2.7, "mean_absolute_difference_in_changes_between_members_as_percent_of_their_mean_size": 17.4}}}]}